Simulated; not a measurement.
{"formula": "Hf2Ta3Ir", "space_group": "P6_3/mmc", "property": "plasma frequency and Fermi velocity", "method": {"name": "r²SCAN", "program": "The DFT code and BoltzTraP2 26.3.1", "known_error": "In our tests on 28 metals, its plasma frequencies missed the measured ones by 13% in the median and were mostly too high, most of all in the magnets Fe and FeSn, at 1.7 and 2.6 times the measured."}, "notes": ["BoltzTraP2 interpolated the bands from 488 irreducible k-points. The sums over the Fermi surface are at 300 K, without spin–orbit coupling. The plasma frequency is Drude's, unscreened. All electrons are taken to have one mean free path λ, which isn't calculated. Correlations that make electrons heavier are left out."], "structure": {"cell": {"a": 5.529, "c": 8.601}, "sites": [["Hf", "4f", "1/3", "2/3", 0.0594], ["Ta", "6h", 0.831, 0.662, 0.25], ["Ir", "2a", 0, 0, 0]], "relaxed_in": "r²SCAN", "starting_structure": "a guess, made by putting other elements into another crystal's structure, and relaxing or resizing it with learned potentials"}, "values": {"plasma_frequency_eV": 3.38, "rms_fermi_velocity_1e5_m_per_s": 3.9, "resistivity_times_mean_free_path_1e-16_ohm_m2": 17.7, "lowest_plasma_frequency_eV": 3.33, "highest_plasma_frequency_eV": 3.48, "resistivity_times_mean_free_path_along_best_axis_1e-16_ohm_m2": 15.9, "resistivity_times_mean_free_path_along_worst_axis_1e-16_ohm_m2": 18.7}, "ground_state": {"method": "r²SCAN", "program": "dft", "energy_above_hull_meV_per_atom": 0, "magnetic_order": "none"}, "notes_on_the_results": {"notes": ["The plasma frequency is 3.33 eV in the ab plane and 3.48 along c, with a root mean square of 3.38. On their own k-mesh, these sums have 0.54 states per eV and atom at the Fermi level.", "The resistivity times λ is 18.7 × 10⁻¹⁶ Ω m² in the ab plane and 15.9 along c, with a harmonic mean of 17.7."]}, "run_times": {"this_property": ["r²SCAN single point with band energies (12 atoms, 245 k-points, bands at 48 k-points): 22 s on 4 vCPUs (AMD EPYC).", "r²SCAN single point with band energies, 6 runs (12 atoms, 245 k-points): from 9 s (bands at 95 k-points) to 29 s (bands at 320 k-points) on 16 vCPUs, summing to 2.2 min.", "BoltzTraP2, band interpolation and Boltzmann transport, 4 runs (12 atoms): from 4 s (9 bands, 48 irreducible k-points) to 8 s (8 bands, 488 irreducible k-points) on 4 vCPUs (AMD EPYC), summing to 23 s.", "Together these used 38 vCPU-minutes."]}}